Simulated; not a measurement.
{"formula": "Ca3Ni4Ga7", "space_group": "C2/m", "property": "plasma frequency and Fermi velocity", "method": {"name": "r²SCAN", "program": "The DFT code and BoltzTraP2 26.3.1", "known_error": "In our tests on 28 metals, its plasma frequencies missed the measured ones by 13% in the median and were mostly too high, most of all in the magnets Fe and FeSn, at 1.7 and 2.6 times the measured."}, "notes": ["BoltzTraP2 interpolated the bands from 5800 irreducible k-points. The sums over the Fermi surface are at 300 K, without spin–orbit coupling. The plasma frequency is Drude's, unscreened. All electrons are taken to have one mean free path λ, which isn't calculated. Correlations that make electrons heavier are left out."], "structure": {"cell": {"a": 15.141, "b": 4.137, "c": 9.036, "beta": 124.06}, "sites": [["Ca", "2a", 0, 0, 0], ["Ca", "4i", 0.3071, 0, 0.3017], ["Ni", "4i", 0.1175, 0, 0.8342], ["Ni", "4i", 0.3357, 0, 0.7054], ["Ga", "2c", 0, 0, 0.5], ["Ga", "4i", 0.1536, 0, 0.4184], ["Ga", "4i", 0.3194, 0, 0.9717], ["Ga", "4i", 0.4989, 0, 0.719]], "relaxed_in": "r²SCAN", "starting_structure": "a guess, made by putting other elements into a known structure and scaling its cell"}, "values": {"plasma_frequency_eV": 3.75, "rms_fermi_velocity_1e5_m_per_s": 4.56, "resistivity_times_mean_free_path_1e-16_ohm_m2": 17.0, "lowest_plasma_frequency_eV": 2.86, "highest_plasma_frequency_eV": 4.79, "resistivity_times_mean_free_path_along_best_axis_1e-16_ohm_m2": 10.9, "resistivity_times_mean_free_path_along_worst_axis_1e-16_ohm_m2": 27.0}, "ground_state": {"method": "r²SCAN", "program": "dft", "energy_above_hull_meV_per_atom": 87, "magnetic_order": "none"}, "notes_on_the_results": {"notes": ["The plasma frequency is 4.79 eV along b, 3.31 at 4° from the normal to the bc plane and 2.86 at 4° from c, with a root mean square of 3.75. On their own k-mesh, these sums have 0.43 states per eV and atom at the Fermi level.", "The resistivity times λ is 10.9 × 10⁻¹⁶ Ω m² along b, 20.9 at 9° from the normal to the bc plane and 27.0 at 9° from c, with a harmonic mean of 17.0."]}, "run_times": {"this_property": ["r²SCAN single point with band energies, 14 runs (14 atoms, 225 k-points): from 17 s (bands at 320 k-points) to 93 s (bands at 1,160 k-points) on 16 vCPUs, summing to 11 min.", "BoltzTraP2, band interpolation and Boltzmann transport, 4 runs (14 atoms, 10 bands): from 5 s (95 irreducible k-points) to 29 s (1,960 irreducible k-points) on 4 vCPUs (AMD EPYC), summing to 51 s.", "BoltzTraP2, band interpolation and Boltzmann transport (14 atoms, 10 bands, 5,800 irreducible k-points): 1.7 min on 32 vCPUs (AMD EPYC).", "Together these used 3.9 vCPU-hours."]}}